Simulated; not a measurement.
{"formula": "Cs2Ag2Cd", "space_group": "R-3m", "property": "plasma frequency and Fermi velocity", "method": {"name": "r²SCAN+rVV10", "program": "The DFT code and BoltzTraP2 26.3.1", "known_error": "In our tests on 28 metals, its plasma frequencies missed the measured ones by 13% in the median and were mostly too high, most of all in the magnets Fe and FeSn, at 1.7 and 2.6 times the measured."}, "notes": ["BoltzTraP2 interpolated the bands from 1922 irreducible k-points. The sums over the Fermi surface are at 300 K, without spin–orbit coupling. The plasma frequency is Drude's, unscreened. All electrons are taken to have one mean free path λ, which isn't calculated. Correlations that make electrons heavier are left out.", "These are the figures of the magnetic order that is given, and can change much with that order."], "caution": "The crystal's structure or ground state is in some doubt; see the notes after the results.", "structure": {"cell": {"a": 4.863, "c": 33.589}, "sites": [["Cs", "6c", 0, 0, 0.4248], ["Ag", "6c", 0, 0, 0.3231], ["Cd", "3a", 0, 0, 0]], "relaxed_in": "r²SCAN+rVV10", "starting_structure": "a guess, made by putting other elements into another crystal's structure, and relaxing or resizing it with learned potentials"}, "values": {"plasma_frequency_eV": 3.52, "rms_fermi_velocity_1e5_m_per_s": 6.91, "resistivity_times_mean_free_path_1e-16_ohm_m2": 29.0, "lowest_plasma_frequency_eV": 1.81, "highest_plasma_frequency_eV": 4.12, "resistivity_times_mean_free_path_along_best_axis_1e-16_ohm_m2": 22.1, "resistivity_times_mean_free_path_along_worst_axis_1e-16_ohm_m2": 76.9, "spin_polarisation_of_current_percent": -1}, "ground_state": {"method": "r²SCAN+rVV10", "program": "dft", "energy_above_hull_meV_per_atom": 31, "magnetic_order": "ferromagnetic", "kind_of_order_is_decided_in_this_method": false}, "notes_on_the_results": {"notes": ["The plasma frequency is 4.12 eV in the ab plane and 1.81 along c, with a root mean square of 3.52.", "The resistivity times λ is 22.1 × 10⁻¹⁶ Ω m² in the ab plane and 76.9 along c, with a harmonic mean of 29.0.", "The mean plasma frequency is 2.48 eV for the majority spin and 2.50 eV for the minority spin, which add in squares. In these sums the two spins have 0.24 and 0.22 states per eV and atom, with root-mean-square velocities of 6.77 and 7.06 × 10⁵ m/s. With one relaxation time, the current's spin polarisation is 1%, in favour of the minority spin.", "The remaining notes are on the crystal's structure and ground state.", "The magnetic order is undecided, since no order with opposed spins was tried. DFT often gives a metal weak moments that the real one lacks, so this one's may not be real."]}, "run_times": {"this_property": ["r²SCAN+rVV10 single point with band energies, 10 runs (5 atoms, 400 k-points, spin-polarised): from 13 s (bands at 48 k-points) to 48 s (bands at 961 k-points) on 16 vCPUs (Intel Xeon), summing to 5.1 min.", "BoltzTraP2, band interpolation and Boltzmann transport, 5 runs (5 atoms, 6 bands): from 7 s (48 irreducible k-points) to 40 s (1,922 irreducible k-points) on 4 vCPUs (Intel Xeon), summing to 77 s.", "Together these used 87 vCPU-minutes."]}}